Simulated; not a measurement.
{"formula": "BaPd3P2", "space_group": "C2/m", "property": "plasma frequency and Fermi velocity", "method": {"name": "r²SCAN", "program": "The DFT code and BoltzTraP2 26.3.1", "known_error": "In our tests on 28 metals, its plasma frequencies missed the measured ones by 13% in the median and were mostly too high, most of all in the magnets Fe and FeSn, at 1.7 and 2.6 times the measured."}, "notes": ["BoltzTraP2 interpolated the bands from 770 irreducible k-points. The sums over the Fermi surface are at 300 K, without spin–orbit coupling. The plasma frequency is Drude's, unscreened. All electrons are taken to have one mean free path λ, which isn't calculated. Correlations that make electrons heavier are left out."], "structure": {"cell": {"a": 15.552, "b": 4.084, "c": 7.566, "beta": 112.76}, "sites": [["Ba", "4i", 0.1606, 0, 0.0696], ["Pd", "4i", 0.0447, 0, 0.3487], ["Pd", "4i", 0.3158, 0, 0.5634], ["Pd", "4i", 0.4111, 0, 0.3247], ["P", "4i", 0.1767, 0, 0.6437], ["P", "4i", 0.483, 0, 0.8412]], "relaxed_in": "r²SCAN", "starting_structure": "a guess, made by putting other elements into a known structure and scaling its cell"}, "values": {"plasma_frequency_eV": 2.88, "rms_fermi_velocity_1e5_m_per_s": 3.75, "resistivity_times_mean_free_path_1e-16_ohm_m2": 23.9, "lowest_plasma_frequency_eV": 2.2, "highest_plasma_frequency_eV": 3.65, "resistivity_times_mean_free_path_along_best_axis_1e-16_ohm_m2": 15.7, "resistivity_times_mean_free_path_along_worst_axis_1e-16_ohm_m2": 37.3}, "ground_state": {"method": "r²SCAN", "program": "dft", "energy_above_hull_meV_per_atom": 49, "magnetic_order": "none"}, "notes_on_the_results": {"notes": ["The plasma frequency is 3.65 eV along b, 2.60 at 4° from c and 2.20 at 4° from the normal to the bc plane, with a root mean square of 2.88. On their own k-mesh, these sums have 0.42 states per eV and atom at the Fermi level.", "The resistivity times λ is 15.7 × 10⁻¹⁶ Ω m² along b, 28.3 at 10° from c and 37.3 at 10° from the normal to the bc plane, with a harmonic mean of 23.9."]}, "run_times": {"this_property": ["r²SCAN single point with band energies, 5 runs (12 atoms, 225 k-points): from 15 s (bands at 112 k-points) to 30 s (bands at 770 k-points) on 16 vCPUs (AMD EPYC), summing to 1.9 min.", "BoltzTraP2, band interpolation and Boltzmann transport, 3 runs (12 atoms, 6 bands): from 3 s (112 irreducible k-points) to 5 s (770 irreducible k-points) on 4 vCPUs (AMD EPYC), summing to 11 s.", "Together these used 32 vCPU-minutes."]}}